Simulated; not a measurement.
{"formula": "SrGa3Al9O19", "space_group": "P6_3/mmc", "property": "Bader charges", "method": {"name": "r²SCAN, with Bader's analysis of the density", "program": "our DFT code", "known_error": "In our tests on over 100 crystals, our DFT code's and VASP's mean charges of an element differed by 0.01 e in the median, and by about 0.3 e at most, in perchlorates, where our DFT code's match a calculation with all the electrons."}, "notes": ["Sites are numbered by element in the order of the structure's list, and are given only where an element's atoms differ by 0.05 e or more.", "A Bader charge is not an oxidation state: in a salt it's usually smaller, and in an alloy it also counts how the atoms share the space.", "Our own script averages the atoms' charges, and gives any maximum of the density on a bond between two like atoms of a non-metal or metalloid to those atoms.", "The remaining notes are on the crystal's structure and ground state.", "The gap in r²SCAN is typically 20 to 30% too narrow, by our tests."], "structure": {"cell": {"a": 5.617, "c": 22.149}, "sites": [["Sr", "2c", "1/3", "2/3", 0.25], ["Ga", "2b", 0, 0, 0.25], ["Ga", "4f", "1/3", "2/3", 0.528], ["Al", "2a", 0, 0, 0], ["Al", "4f", "1/3", "2/3", 0.6901], ["Al", "12k", 0.1682, 0.3364, 0.1093], ["O", "4e", 0, 0, 0.1485], ["O", "4f", "1/3", "2/3", 0.0571], ["O", "6h", 0.8137, 0.6274, 0.25], ["O", "12k", 0.1509, 0.3018, 0.5527], ["O", "12k", 0.4978, 0.9956, 0.1483]], "relaxed_in": "r²SCAN", "starting_structure": "a guess, made by putting other elements into another crystal's structure, and relaxing or resizing it with learned potentials"}, "values": {"mean_charges_e": {"Sr": 1.64, "Ga": 1.95, "Al": 2.59, "O": -1.62}, "charges_of_unlike_sites_e": {"O1": -1.67, "O2": -1.59, "O3": -1.52, "O4": -1.58, "O5": -1.7}, "mean_basin_volumes_Å3": {"Sr": 15.7, "Ga": 8.3, "Al": 3.1, "O": 12.3}}, "ground_state": {"method": "r²SCAN", "program": "our DFT code", "energy_above_hull_meV_per_atom": 0, "magnetic_order": "none"}, "notes_on_the_results": {"notes": ["The remaining notes are on the crystal's structure and ground state.", "The crystal's relaxation began in space group P6_3mc with 64 atoms in the primitive cell, and ended within 0.03 Å of the higher symmetry of space group P6_3/mmc."]}, "run_times": {"this_property": ["Our DFT code, r²SCAN single point with Bader charges (64 atoms, 98 k-points): 34 s on 16 vCPUs (Intel Xeon)."]}}